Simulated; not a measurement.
{"reaction": "In(CH3)3 + SiHCl → In(SiHClCH3)(CH3)2", "what": "Insertion in the gas: SiHCl inserts into the In–CH3 bond.", "about": "One reaction of two uncharged molecules in the gas. The first is a precursor for atomic layer or chemical vapour deposition, a fragment of one or the product of its earlier exchanges, and the other a co-reactant, etchant, by-product or radical that it may meet. Such reactions run where doses overlap, and are only analogues of those on a surface. The reaction was listed by rule, so the same pair may react faster in another way, and its molecules may never have been made. Each is taken as a monomer, though some, such as BH3 and many of Al's, dimerise. Formulas show which atoms are joined, and no multiple bonds.", "method": {"program": "PySCF 2.15.1, in Gaussian basis sets with density fitting. Elements beyond Kr have scalar-relativistic core potentials, and lighter ones no relativity.", "search": "The learned potential OrbMol-v2 searched each molecule's shapes, conformers and spins. It sought the path from random guesses with the bonds half made, and by drawing the free molecules together, and followed each saddle down on both sides. Isomers of one complex are taken to interconvert freely.", "structures": "The lowest few forms of each molecule and the lowest path's saddles were relaxed in ωB97X-D3(BJ), in def2-TZVP with def2-SVP on C and H. So were that path's intermediates, and the reactants' complex and the deepest one where the potential binds them by over 34 kJ/mol, in one whole spin. That functional also gave the harmonic vibrations (by finite differences), the dipoles, the Mayer bond orders and the Hirshfeld charges, whose free atoms are spherical, spin-restricted Hartree–Fock ones.", "energies": "Single points on those structures in def2-TZVPD, with no counterpoise correction. ωB97M-V is the main method, and each molecule has the spin that is lowest in it. Open shells are unrestricted, and so is a singlet saddle, pair's complex or molecule with a partly filled d shell, where ωB97X-D3(BJ) finds that lower. Those states were tested for stability only in that functional, from which the others start. The d⁰ molecules of Cr, Ru and Os were tested too, unless a doubt says otherwise, but are taken as open shells only where all four functionals prefer that by 8 kJ/mol or more, since exact exchange favours it. Other singlet molecules are restricted and untested. r²SCAN has no exact exchange, and usually puts barriers too low. Spin–orbit coupling is left out, but for the levels of free O, OH and halogen atoms, which are from separate first-order PBE0 runs in our DFT code.", "CCSD(T)": "On restricted Hartree–Fock orbitals with a frozen core, in def2-TZVPP, plus MP2's change on going to def2-QZVPP. It isn't extrapolated to a complete basis. Transition metals' outer s and p shells, and the d shells of Ga to Br and In to I, are correlated in these valence bases with no counterpoise correction, which overbinds their saddles and complexes (by up to 26 kJ/mol, or 39%, in a few tests in MP2).", "thermal_terms": "Ideal gases at 1 bar, of rigid rotors with unscaled harmonic vibrations, each in one conformer. The entropy of modes under about 100 cm⁻¹ is damped by Grimme's formula. All the methods share these terms.", "rates": "Transition-state theory from the free reactants over each saddle, with Eckart's tunnelling. That is in series with their meeting, as hard spheres 5 Å across, and with the products' parting, by detailed balance with such a meeting (or for a single product, with its falling apart at kT/h). They're forward rates, in the limit of high pressure, with any complex in a steady state. An error of 10 kJ/mol changes one eightfold at 300 °C. The shared entropies' error can be tenfold too, and isn't in the spread."}, "known_errors": ["Against measurements on small molecules, ωB97M-V missed three of our five marks. Its reaction enthalpies are off by 7 kJ/mol on average (8%) in 27 cases with no transition metal, which passed, and by 20 (24%) in 14 with one, which missed. Its 16 rates of abstraction are off threefold on average, which passed. Its 12 other rates are off twentyfold, and their changes between like cases by 106%, which missed. The worst are its only two of transition metals: Ti(NMe2)4 with NH3 is ten million times too slow, for no known reason, and Fe(CO)4 with H2, which changes spin, 20,000 times too fast. Its 20 activation energies are off by 7 kJ/mol (42%), which missed. In that order CCSD(T), which lacks that Ti case, is off by 6%, 16%, elevenfold, eightfold and 21%. Four more cases have no calculated rate. Nearly all the rates are of silanes and germanes, and none is of Mo, W, Ru, Rh or Ir, nor of an exchange between centres, a silylation, an addition to an oxo or a transfer of O.", "In 47 random cases with a rate, most of them small, a separate search from other random starts gave one over ten times higher in 1 (2%), by 300,000 times, and over ten times lower in 2.", "DFT refines only the potential's lowest saddle for a stage, unless that fails. "], "molecules": {"In(CH3)3": {"spin": "singlet", "reacting_bonds": ["In–C 2.15 Å, order 1.03"], "charges_e": ["In +0.60"], "dipole_D": 0.01, "symmetry_number": 6}, "SiHCl": {"spin": "singlet", "dipole_D": 1.05, "symmetry_number": 1}, "In(SiHClCH3)(CH3)2": {"spin": "singlet", "reacting_bonds": ["In–Si 2.55 Å, order 0.86", "Si–C 1.87 Å, order 1.13"], "charges_e": ["In +0.49", "Si +0.18"], "dipole_D": 2.33, "symmetry_number": 1}}, "the_parted_bond_in_the_product": "In–C 3.78 Å, order 0.00", "reaction_enthalpy_at_298_K_kJ_mol": {"ωB97M-V": -228.2, "PW6B95-D3(BJ)": -237.6, "PBE0-D3(BJ)": -252.5, "r²SCAN-D4": -254.7, "CCSD(T)": -231.2, "range": "26.5 kJ/mol, 11% of their mean size", "signs": "agree"}, "of_which_zero_point_kJ_mol": 13.4, "reaction_entropy_at_298_K_J_mol_K": -158.1, "ωB97M-V_reaction_free_energy_at_1_bar_kJ_mol": {"100 °C": -168.6, "200 °C": -152.1, "300 °C": -135.5, "400 °C": -119.1}, "paths": [{"whole_spin": "singlet", "tries": 64, "path": "The lowest found. A lower one may exist.", "stages": [{"no_barrier": "On the potential the free reactants can fall together into the product with no barrier. ωB97X-D3(BJ) single points at 21 places on that approach, from +2 to -277 kJ/mol over those molecules in their lowest spins, show none over 4 kJ/mol, though one between two of them wouldn't show, and that functional and basis tend to bind more than ωB97M-V does."}]}], "rates": {"no_saddle": "The methods enter only by the reaction's free energy, so their agreement says nothing of the rate's error.", "°C": [100, 200, 300, 400], "log10_rate_constant_cm3_per_molecule_and_s": {"hard spheres": [-9.5, -9.4, -9.4, -9.4]}, "ωB97M-V_log10_chance_per_collision": [0.0, 0.0, 0.0, 0.0], "ωB97M-V_limited_at_300_°C_by": "the reactants' meeting, so this is only a ceiling, and the need to line up can make the real rate far lower"}, "doubts": ["A single product has to lose its energy in collisions, so at a reactor's low pressure the rate can be far lower, or the product may fall apart in another way."], "run_times": ["search over shapes, conformers and spins, with the learned potential OrbMol-v2, 3 runs (3 to 16 atoms): 14 to 46 s each on 4 vCPUs (AMD EPYC).", "ωB97X-D3(BJ) relaxations and vibrations, and single points in four functionals, in PySCF, 2 runs (3 to 13 atoms): 33 to 356 s each on 4 vCPUs (AMD EPYC).", "ωB97X-D3(BJ) relaxations and vibrations, and single points in four functionals, in PySCF (16 atoms): 767 s on 8 vCPUs (AMD EPYC).", "search for a reaction's path, with the learned potential OrbMol-v2 (16 atoms): 236 s on 16 vCPUs (Intel Xeon).", "ωB97X-D3(BJ) single points along a path, in PySCF (16 atoms): 216 s on 8 vCPUs (Intel Xeon).", "CCSD(T) in a triple-zeta basis, and MP2 in that and a quadruple-zeta one, in PySCF (13 atoms): 517 s on 8 vCPUs (AMD EPYC).", "CCSD(T) in a triple-zeta basis, and MP2 in that and a quadruple-zeta one, in PySCF (3 atoms): 40 s on 4 vCPUs (AMD EPYC).", "CCSD(T) in a triple-zeta basis, and MP2 in that and a quadruple-zeta one, in PySCF (16 atoms): 2,222 s on 16 vCPUs (AMD EPYC)."]}